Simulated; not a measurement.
{"series": "Ordered monolayers: R = 12,12,12-trifluorododecyl; bare monoclinic ZrO₂(-111); 2.25 molecules per nm²", "what_changes": "the head", "about": "These values are gathered from the members' own records, and the series may have further members that aren't given here. A pair of members is compared in the methods that have both. The methods disagree on it if two put it in opposite orders, each by more than any stated margin, and it's otherwise too close to tell if one is within that margin. Signs are counted likewise. A percentage is null where the mean size is within the margin. Agreement between methods doesn't show that they're right.", "quantities": [{"quantity": "the energy of the equation, per molecule, in eV", "methods_and_checks": ["Plane-wave PAW DFT in VASP 6.6.1, at 0 K with no vibrations. rev-vdW-DF2 relaxed the structures, and r²SCAN+rVV10, optB88-vdW and BEEF-vdW are single points on those. These calculations missed our marks against measured monolayers, as their changes of work function are off by 69 to 87%, mostly too negative, and their energies are unchecked. A second, harder search of 55 random layers found a packing over 0.1 eV lower for 3 of them, by up to 0.3 eV (16%). It moved their changes of work function, which depend strongly on the packing, by about 0.14 eV (12%) on average, and by up to 1.6 eV."], "members": [{"member": "R–COOH → RCOO* + H*", "rev-vdW-DF2": -3.24, "r²SCAN+rVV10": -3.53, "optB88-vdW": -3.76, "BEEF-vdW": -2.79}, {"member": "R–PO(OH)₂ → RPO₃H* + H*", "note": "Protons moved as it relaxed. In each cell the molecules have given 2 to the face, where by the equation they give 1. The values are of the relaxed structure.", "rev-vdW-DF2": -4.19, "r²SCAN+rVV10": -4.63, "optB88-vdW": -4.68, "BEEF-vdW": -3.55}, {"member": "R–SH → RS* + H*", "rev-vdW-DF2": -2.43, "r²SCAN+rVV10": -2.66, "optB88-vdW": -2.88, "BEEF-vdW": -1.87}], "agreement": {"margin": 0.1, "all methods": {"on_each_member's_sign": {"agree": 3, "disagree": 0}, "on_each_pair's_order": {"agree": 3, "disagree": 0}}, "r²SCAN+rVV10 against rev-vdW-DF2": {"on_each_member's_sign": {"agree": 3, "disagree": 0}, "on_each_pair's_order": {"agree": 3, "disagree": 0}, "mean_difference": -0.32, "mean_absolute_difference_as_percent_of_the_mean_size": 9.7, "mean_absolute_difference_in_changes_between_members_as_percent_of_their_mean_size": 11.9}, "optB88-vdW against rev-vdW-DF2": {"on_each_member's_sign": {"agree": 3, "disagree": 0}, "on_each_pair's_order": {"agree": 3, "disagree": 0}, "mean_difference": -0.487, "mean_absolute_difference_as_percent_of_the_mean_size": 14.8, "mean_absolute_difference_in_changes_between_members_as_percent_of_their_mean_size": 4.0}, "BEEF-vdW against rev-vdW-DF2": {"on_each_member's_sign": {"agree": 3, "disagree": 0}, "on_each_pair's_order": {"agree": 3, "disagree": 0}, "mean_difference": 0.55, "mean_absolute_difference_as_percent_of_the_mean_size": 16.7, "mean_absolute_difference_in_changes_between_members_as_percent_of_their_mean_size": 10.8}}}, {"quantity": "the change of work function, in eV", "methods_and_checks": ["Plane-wave PAW DFT in VASP 6.6.1, at 0 K with no vibrations. rev-vdW-DF2 relaxed the structures, and r²SCAN+rVV10, optB88-vdW and BEEF-vdW are single points on those. These calculations missed our marks against measured monolayers, as their changes of work function are off by 69 to 87%, mostly too negative, and their energies are unchecked. A second, harder search of 55 random layers found a packing over 0.1 eV lower for 3 of them, by up to 0.3 eV (16%). It moved their changes of work function, which depend strongly on the packing, by about 0.14 eV (12%) on average, and by up to 1.6 eV."], "members": [{"member": "R–COOH → RCOO* + H*", "rev-vdW-DF2": -0.88, "r²SCAN+rVV10": -0.87, "optB88-vdW": -0.88, "BEEF-vdW": -0.81}, {"member": "R–PO(OH)₂ → RPO₃H* + H*", "note": "Protons moved as it relaxed. In each cell the molecules have given 2 to the face, where by the equation they give 1. The values are of the relaxed structure.", "rev-vdW-DF2": -0.02, "r²SCAN+rVV10": 0.05, "optB88-vdW": 0.0, "BEEF-vdW": 0.1}, {"member": "R–SH → RS* + H*", "rev-vdW-DF2": -0.34, "r²SCAN+rVV10": -0.29, "optB88-vdW": -0.33, "BEEF-vdW": -0.26}], "agreement": {"margin": 0.3, "all methods": {"on_each_member's_sign": {"agree": 1, "disagree": 0, "too_close_to_tell": 2}, "on_each_pair's_order": {"agree": 3, "disagree": 0}}, "r²SCAN+rVV10 against rev-vdW-DF2": {"on_each_member's_sign": {"agree": 1, "disagree": 0, "too_close_to_tell": 2}, "on_each_pair's_order": {"agree": 3, "disagree": 0}, "mean_difference": 0.0433, "mean_absolute_difference_as_percent_of_the_mean_size": 10.5, "mean_absolute_difference_in_changes_between_members_as_percent_of_their_mean_size": 7.0}, "optB88-vdW against rev-vdW-DF2": {"on_each_member's_sign": {"agree": 2, "disagree": 0, "too_close_to_tell": 1}, "on_each_pair's_order": {"agree": 3, "disagree": 0}, "mean_difference": 0.01, "mean_absolute_difference_as_percent_of_the_mean_size": 2.4, "mean_absolute_difference_in_changes_between_members_as_percent_of_their_mean_size": 2.3}, "BEEF-vdW against rev-vdW-DF2": {"on_each_member's_sign": {"agree": 1, "disagree": 0, "too_close_to_tell": 2}, "on_each_pair's_order": {"agree": 3, "disagree": 0}, "mean_difference": 0.09, "mean_absolute_difference_as_percent_of_the_mean_size": 21.8, "mean_absolute_difference_in_changes_between_members_as_percent_of_their_mean_size": 5.8}}}]}